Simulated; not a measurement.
{"material": "P6₃mc ZnO(10-10) on I4₁/amd GdVO₄(110)", "family": "junctions of semiconductors and insulators", "design": {"substrate": "GdVO4", "film": "ZnO", "fit": 1}, "method": "One abrupt interface between two stoichiometric slabs in vacuum, at 0 K, with the film strained to the substrate. Indices are on the axes of each space group's standard setting. Each crystal was relaxed beforehand in r²SCAN+rVV10 in VASP. The learned potential PET-MAD ranked its faces and endings, and with D3 chose the arrangement, and but for magnetic metals and some other magnets set the film's thinning and inner displacements and each slab's far face, which DFT holds as they are. r²SCAN+rVV10 in our DFT code (PAW, 480 eV, dipole correction) relaxed up to 6 Å on each side of the interface, and the same atoms of each slab alone, for up to three pairs of endings. The values are those of the pair with the highest work of separation less the cost of its two cuts, which is the potential's less what the bare slabs gain in DFT. Band edges are those of the unstrained bulk crystals in HSE06, plus any spin–orbit shift from r²SCAN in VASP, lined up by the atoms' potentials in each slab's middle, and followed to the interface along any field there.", "check_against_measurements": {"summary": "The valence offsets were compared with published measurements on 103 pairs, whatever face was measured, and the conduction offsets on 40, many of them derived from measured gaps. They were 0.91 and 0.93 eV off (root mean square). Half of the valence offsets were within 0.38 eV, but 19 missed by over 1 eV, and the worst by 3.9 eV. Sorted afterwards, those with a face that is said to be made neutral by a partly filled plane, or with a warning of a field, did no better than predicting no change, and those with a gap of over 6 eV were about 1.2 eV off. The work and the dipole are unchecked. About a fifth of the library was added after this comparison: most of its magnets, ordered alloys and semimetals, every crystal of over 24 atoms, and those with Pr, Nd or a noble gas.", "properties": {"valence offset": {"bar": "missed, with a mean error in a change of 0.92 eV, against a bar of 0.35 and 1.76 for predicting no change", "least_change_taken_as_resolved": "0.95 eV"}, "conduction offset": {"bar": "missed, with a mean error in a change of 0.70 eV, against a bar of 0.35 and 1.42 for predicting no change", "least_change_taken_as_resolved": "0.95 eV"}}}, "known_limit": "Where our DFT code holds a lanthanide's 4f shell in the core, it uses pslibrary's PAW files with an added f projector. That projector was set by agreement with VASP, so a repeat in VASP isn't wholly independent.", "warnings": ["The 4f electrons of Gd are held in the core, as for a trivalent atom, by pslibrary's PAW files with an added f projector that was set by agreement with VASP.", "Nothing tests how far the two crystals would react in time, or whether this interface could be grown. Other faces, endings or oxygen contents can give very different values."], "substrate": {"formula": "GdVO4", "space_group": "I4_1/amd", "lattice_lengths_A": [7.159, 7.159, 6.317], "face": "(110)", "cells_in_the_ending": 1, "outer_planes_before_relaxing": "O₂, GdV at 0.9 Å, O₂ at 1.9 Å, O₂ at 2.5 Å", "on_the_relaxed_bare_face": "each element's outermost atom lies at a depth of 0.0 Å for O, 0.9 Å for V and 1.1 Å for Gd", "hse06_gap_eV": 4.46, "r2scan_rvv10_gap_without_spin_orbit_coupling_eV": 3.31, "spin_orbit_coupling_included": true, "bare_ionisation_energy_eV": 8.73, "bare_electron_affinity_eV": 4.27}, "film": {"formula": "ZnO", "space_group": "P6_3mc", "lattice_lengths_A": [3.232, 3.232, 5.202], "face": "(10-10)", "cells_in_the_ending": 1, "outer_planes_before_relaxing": "ZnO, ZnO at 0.9 Å, ZnO at 2.8 Å", "on_the_relaxed_bare_face": "each element's outermost atom lies at a depth of 0.0 Å for O and 0.3 Å for Zn", "note": "The lattice lengths are the unstrained crystal's, and the bare levels the strained film's.", "hse06_gap_eV": 2.52, "r2scan_rvv10_gap_without_spin_orbit_coupling_eV": 1.19, "spin_orbit_coupling_included": true, "bare_ionisation_energy_eV": 7.14, "bare_electron_affinity_eV": 4.62}, "fit": "2 cells of ZnO(10-10) on 1 of GdVO₄(110), with [1-213] along [1-1-1], in 32.0 Å² and 112 atoms; the film is strained by −2.3% and −2.7% in the plane and +2.9% along its normal", "values": {"valence_offset_eV": 0.85, "conduction_offset_eV": -1.09, "work_of_separation_J_per_m2": 0.98, "shortest_distance_across_A": 1.98, "interface_dipole_eV": -0.73, "alignment": "straddling (type I), with the lower conduction edge in ZnO and the higher valence edge in ZnO"}, "standard_errors": {}, "definitions": {"valence_offset_eV": "The film's valence edge less the substrate's.", "conduction_offset_eV": "The film's conduction edge less the substrate's.", "work_of_separation_J_per_m2": "The energy to part the interface into two relaxed slabs, with the film still strained.", "shortest_distance_across_A": "The shortest distance between an atom of the substrate and one of the film.", "interface_dipole_eV": "How far joining raises the film's levels against the substrate's, from where a common vacuum level puts them."}, "search": ["the learned potential PET-MAD, with D3's dispersion, relaxed 32 placings, and has a work of separation of 1.00 J/m² for this one", "GdVO₄ ends, before relaxing and in one cell of its face, in O₂, GdV at 0.9 Å, O₂ at 1.9 Å, O₂ at 2.5 Å", "ZnO ends, before relaxing and in one cell of its face, in ZnO, ZnO at 0.9 Å, ZnO at 2.8 Å", "the potential has no spin, and was given Y in place of Gd"], "other_endings": [], "bonding": "shortest distance across 1.98 Å (Zn–O, the film's atom first); contacts within 1.17 times their covalent radii and 0.7 Å of both atoms' shortest: Zn–O 3.1 per nm² at 1.98 Å, O–V 3.1 per nm² at 2.07 Å, O–Gd 3.1 per nm² at 2.31 Å", "structure": {"cell_A": [[5.967, 0.0, 0.0], [-2.623, 5.359, 0.0], [0.0, 0.0, 56.0]], "symbols": "O O Gd V O O O O Gd V O O O O Gd V O O O O Gd V O O O O Gd V O O O O Gd V O O O O Gd V O O O O Gd V O O Zn O Zn O Zn O Zn O Zn O Zn O Zn O Zn O Zn O Zn O Zn O Zn O Zn O Zn O Zn O Zn O Zn O Zn O Zn O Zn O Zn O Zn O Zn O Zn O Zn O Zn O Zn O Zn O Zn O Zn O Zn O Zn O", "substrate_atoms": 48, "positions_from_the_learned_potential_A": [[4.64, 1.23, 7.1], [-1.29, 4.13, 7.09], [2.98, 0.0, 8.19], [-1.31, 2.68, 7.96], [3.22, 2.31, 8.91], [0.12, 3.05, 8.92], [1.38, 0.43, 9.66], [1.96, 4.94, 9.66], [1.67, 2.68, 10.52], [-0.0, 0.0, 10.57], [-0.2, 1.41, 11.5], [3.54, 3.94, 11.49], [0.55, 3.94, 12.12], [2.79, 1.42, 12.12], [-1.31, 2.68, 13.05], [2.98, -0.0, 13.05], [-1.01, 4.93, 13.98], [4.35, 0.43, 13.98], [3.04, 3.11, 14.65], [0.3, 2.25, 14.65], [0.0, 0.0, 15.58], [1.67, 2.68, 15.58], [1.46, 4.1, 16.51], [1.88, 1.26, 16.51], [4.87, 1.26, 17.18], [-1.52, 4.1, 17.18], [2.98, -0.0, 18.11], [-1.31, 2.68, 18.11], [3.29, 2.25, 19.04], [0.06, 3.11, 19.04], [1.37, 0.43, 19.71], [1.98, 4.93, 19.71], [1.67, 2.68, 20.64], [0.0, -0.0, 20.64], [-0.19, 1.42, 21.58], [3.55, 3.93, 21.56], [0.6, 3.93, 22.23], [2.77, 1.42, 22.19], [-1.3, 2.68, 23.17], [2.97, 0.01, 23.11], [-1.07, 4.88, 23.95], [4.34, 0.51, 24.01], [3.07, 3.15, 24.84], [0.22, 2.28, 24.96], [-0.01, 0.03, 25.49], [1.73, 2.65, 25.81], [1.3, 4.33, 26.33], [2.09, 0.99, 26.11], [-0.1, 0.47, 48.57], [0.04, 4.1, 48.91], [-1.25, 3.05, 47.99], [3.07, 4.08, 47.85], [2.56, 4.39, 45.95], [-0.77, 2.74, 46.04], [-0.39, 4.37, 45.03], [0.56, 0.06, 44.99], [0.06, 0.36, 43.14], [0.07, 4.08, 43.15], [-1.25, 3.03, 42.14], [3.05, 4.08, 42.13], [2.57, 4.38, 40.26], [-0.77, 2.74, 40.27], [-0.41, 4.37, 39.26], [0.54, 0.06, 39.25], [0.06, 0.36, 37.38], [0.07, 4.08, 37.39], [-1.25, 3.03, 36.38], [3.05, 4.08, 36.37], [2.57, 4.38, 34.5], [-0.77, 2.74, 34.5], [-0.41, 4.37, 33.5], [0.54, 0.06, 33.49], [0.03, 0.34, 31.62], [0.09, 4.08, 31.65], [3.0, 0.39, 30.72], [1.32, 1.4, 30.61], [2.48, 4.35, 28.76], [-0.66, 2.86, 28.63], [-0.26, 4.62, 27.52], [-2.15, 5.29, 27.74], [1.58, 3.15, 48.57], [4.34, 1.42, 48.91], [3.05, 0.37, 47.99], [1.4, 1.4, 47.85], [0.89, 1.71, 45.95], [3.53, 0.06, 46.04], [3.9, 1.69, 45.03], [2.23, 2.73, 44.99], [1.74, 3.04, 43.14], [4.36, 1.4, 43.15], [3.05, 0.35, 42.14], [1.38, 1.4, 42.13], [0.9, 1.7, 40.26], [3.53, 0.06, 40.27], [3.88, 1.69, 39.26], [2.22, 2.74, 39.25], [1.74, 3.04, 37.38], [4.36, 1.4, 37.39], [3.05, 0.35, 36.38], [1.38, 1.4, 36.37], [0.9, 1.7, 34.5], [3.53, 0.06, 34.5], [3.88, 1.69, 33.5], [2.22, 2.74, 33.49], [1.75, 3.03, 31.62], [4.37, 1.45, 31.61], [-1.18, 3.08, 30.56], [3.07, 4.05, 30.61], [0.85, 1.57, 28.72], [3.52, 0.11, 28.89], [3.85, 1.8, 28.12], [2.2, 2.66, 27.84]], "relaxed_positions_A": [[4.64, 1.23, 7.1], [-1.29, 4.13, 7.09], [2.98, 0.0, 8.19], [-1.31, 2.68, 7.96], [3.22, 2.31, 8.91], [0.12, 3.05, 8.92], [1.38, 0.43, 9.66], [1.96, 4.94, 9.66], [1.67, 2.68, 10.52], [-0.0, 0.0, 10.57], [-0.2, 1.41, 11.5], [3.54, 3.94, 11.49], [0.55, 3.94, 12.12], [2.79, 1.42, 12.12], [-1.31, 2.68, 13.05], [2.98, 0.0, 13.05], [-1.01, 4.93, 13.98], [4.35, 0.43, 13.98], [3.04, 3.11, 14.65], [0.3, 2.25, 14.65], [0.0, 0.0, 15.58], [1.67, 2.68, 15.58], [1.46, 4.1, 16.51], [1.88, 1.26, 16.51], [4.87, 1.26, 17.18], [-1.52, 4.1, 17.18], [2.98, 0.0, 18.11], [-1.31, 2.68, 18.11], [3.29, 2.25, 19.04], [0.06, 3.11, 19.04], [1.37, 0.43, 19.71], [1.98, 4.93, 19.71], [1.67, 2.68, 20.64], [0.0, 0.0, 20.64], [-0.2, 1.42, 21.58], [3.56, 3.94, 21.56], [0.61, 3.94, 22.26], [2.77, 1.42, 22.22], [-1.3, 2.68, 23.2], [2.97, 0.01, 23.15], [-1.07, 4.89, 23.98], [4.34, 0.5, 24.04], [3.07, 3.15, 24.89], [0.22, 2.29, 25.03], [-0.0, 0.03, 25.55], [1.74, 2.66, 25.87], [1.31, 4.33, 26.38], [2.11, 0.98, 26.17], [-0.1, 0.47, 48.61], [0.04, 4.1, 48.95], [-1.25, 3.05, 48.04], [3.06, 4.08, 47.89], [2.56, 4.39, 46.0], [-0.77, 2.74, 46.09], [-0.4, 4.37, 45.08], [0.55, 0.05, 45.04], [0.06, 0.36, 43.18], [0.06, 4.08, 43.19], [-1.25, 3.03, 42.18], [3.05, 4.08, 42.17], [2.57, 4.38, 40.3], [-0.78, 2.74, 40.31], [-0.42, 4.37, 39.3], [0.54, 0.06, 39.29], [0.06, 0.36, 37.42], [0.06, 4.08, 37.43], [-1.25, 3.03, 36.42], [3.05, 4.08, 36.41], [2.57, 4.38, 34.54], [-0.78, 2.74, 34.55], [-0.42, 4.37, 33.54], [0.54, 0.06, 33.53], [0.02, 0.34, 31.67], [0.07, 4.08, 31.69], [2.99, 0.4, 30.77], [1.31, 1.41, 30.67], [2.47, 4.34, 28.81], [-0.67, 2.84, 28.66], [-0.26, 4.61, 27.57], [-2.15, 5.27, 27.8], [1.57, 3.15, 48.61], [4.33, 1.42, 48.95], [3.04, 0.37, 48.04], [1.39, 1.4, 47.89], [0.89, 1.71, 46.0], [3.52, 0.06, 46.09], [3.89, 1.69, 45.08], [2.22, 2.73, 45.04], [1.73, 3.04, 43.18], [4.36, 1.4, 43.19], [3.04, 0.35, 42.18], [1.37, 1.4, 42.17], [0.89, 1.7, 40.3], [3.52, 0.06, 40.31], [3.88, 1.69, 39.3], [2.21, 2.74, 39.29], [1.73, 3.04, 37.42], [4.36, 1.4, 37.43], [3.04, 0.35, 36.42], [1.37, 1.4, 36.41], [0.89, 1.7, 34.54], [3.52, 0.06, 34.55], [3.88, 1.69, 33.54], [2.21, 2.74, 33.53], [1.74, 3.03, 31.66], [4.37, 1.46, 31.66], [-1.19, 3.07, 30.59], [3.07, 4.05, 30.67], [0.85, 1.56, 28.77], [3.51, 0.11, 28.94], [3.84, 1.78, 28.12], [2.19, 2.67, 27.9]], "largest_force_eV_per_A": 0.013}, "run_times": ["structure search with the learned potential PET-MAD and D3 (112 atoms): 224 s on 16 vCPUs (AMD EPYC).", "r²SCAN+rVV10 potentials and edges of a bulk crystal in our DFT code (12 atoms): 6 s on 16 vCPUs (AMD EPYC).", "HSE06 band edges of a bulk crystal in our DFT code (12 atoms): 31 s on 16 vCPUs (AMD EPYC).", "r²SCAN+rVV10 potentials and edges of a bulk crystal in our DFT code (4 atoms): 4 s on 16 vCPUs (AMD EPYC).", "HSE06 band edges of a bulk crystal in our DFT code (4 atoms): 13 s on 16 vCPUs (Intel Xeon).", "r²SCAN+rVV10 relaxation of a slab in our DFT code, 2 runs (48 to 112 atoms): 203 to 5,035 s each on 16 vCPUs (AMD EPYC, Intel Xeon).", "r²SCAN+rVV10 single point of a slab in our DFT code, 2 runs (48 to 112 atoms): 72 to 1,275 s each on 16 vCPUs (Intel Xeon).", "r²SCAN+rVV10 relaxation of a slab in our DFT code (64 atoms): 60 s on 16 vCPUs (Intel Xeon).", "r²SCAN+rVV10 single point of a slab in our DFT code (64 atoms): 51 s on 16 vCPUs (AMD EPYC)."]}